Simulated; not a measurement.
{"material": "Pnnm PtO₂(010) on Fm-3m Cs₂GeF₆(110)", "family": "junctions of semiconductors and insulators", "design": {"substrate": "Cs2GeF6", "film": "PtO2", "fit": 1}, "method": "One abrupt interface between two stoichiometric slabs in vacuum, at 0 K, with the film strained to the substrate. Indices are on the axes of each space group's standard setting. Each crystal was relaxed beforehand in r²SCAN+rVV10 in VASP. The learned potential PET-MAD ranked its faces and endings, and with D3 chose the arrangement, and but for magnetic metals and some other magnets set the film's thinning and inner displacements and each slab's far face, which DFT holds as they are. r²SCAN+rVV10 in our DFT code (PAW, 480 eV, dipole correction) relaxed up to 6 Å on each side of the interface, and the same atoms of each slab alone, for up to three pairs of endings. The values are those of the pair with the highest work of separation less the cost of its two cuts, which is the potential's less what the bare slabs gain in DFT. Band edges are those of the unstrained bulk crystals in HSE06, plus any spin–orbit shift from r²SCAN in VASP, lined up by the atoms' potentials in each slab's middle, and followed to the interface along any field there.", "check_against_measurements": {"summary": "The valence offsets were compared with published measurements on 103 pairs, whatever face was measured, and the conduction offsets on 40, many of them derived from measured gaps. They were 0.91 and 0.93 eV off (root mean square). Half of the valence offsets were within 0.38 eV, but 19 missed by over 1 eV, and the worst by 3.9 eV. Sorted afterwards, those with a face that is said to be made neutral by a partly filled plane, or with a warning of a field, did no better than predicting no change, and those with a gap of over 6 eV were about 1.2 eV off. The work and the dipole are unchecked. About a fifth of the library was added after this comparison: most of its magnets, ordered alloys and semimetals, every crystal of over 24 atoms, and those with Pr, Nd or a noble gas.", "properties": {"valence offset": {"bar": "missed, with a mean error in a change of 0.92 eV, against a bar of 0.35 and 1.76 for predicting no change", "least_change_taken_as_resolved": "0.95 eV"}, "conduction offset": {"bar": "missed, with a mean error in a change of 0.70 eV, against a bar of 0.35 and 1.42 for predicting no change", "least_change_taken_as_resolved": "0.95 eV"}}}, "known_limit": "Our DFT code often warns that a k-mesh, which is shifted off Γ, lacks the crystal's symmetry. For 107 bulk crystals with that warning, the HSE06 gaps were within 0.1 eV of VASP's. Its effect on the slabs is untested.", "warnings": ["Nothing tests how far the two crystals would react in time, or whether this interface could be grown. Other faces, endings or oxygen contents can give very different values."], "caution": "Some of these results are doubtful; see the notes after them.", "substrate": {"formula": "Cs2GeF6", "space_group": "Fm-3m", "lattice_lengths_A": [8.836, 8.836, 8.836], "face": "(110)", "cells_in_the_ending": 1, "outer_planes_before_relaxing": "F₂, Cs₂GeF₂ at 1.3 Å, F₂ at 2.6 Å", "on_the_relaxed_bare_face": "each element's outermost atom lies at a depth of 0.0 Å for F, 1.2 Å for Ge and 1.2 Å for Cs", "hse06_gap_eV": 8.79, "r2scan_rvv10_gap_without_spin_orbit_coupling_eV": 7.32, "spin_orbit_coupling_included": true, "bare_ionisation_energy_eV": 10.14, "bare_electron_affinity_eV": 1.34}, "film": {"formula": "PtO2", "space_group": "Pnnm", "lattice_lengths_A": [4.501, 4.525, 3.154], "face": "(010)", "cells_in_the_ending": 1, "outer_planes_before_relaxing": "O, Pt at 1.1 Å, O₂ at 2.2 Å (the cut goes through a plane of O₂, and leaves it partly filled, with O)", "on_the_relaxed_bare_face": "each element's outermost atom lies at a depth of 0.0 Å for O and 1.1 Å for Pt", "note": "The lattice lengths are the unstrained crystal's, and the bare levels the strained film's.", "hse06_gap_eV": 2.11, "r2scan_rvv10_gap_without_spin_orbit_coupling_eV": 0.87, "spin_orbit_coupling_included": true, "bare_ionisation_energy_eV": 8.52, "bare_electron_affinity_eV": 6.41}, "fit": "4 cells of PtO₂(010) on 1 of Cs₂GeF₆(110), with [001] along [1-10], in 55.2 Å² and 174 atoms; the film is strained by −1.0% and −1.8% in the plane and +2.1% along its normal", "values": {"valence_offset_eV": 3.96, "conduction_offset_eV": -2.72, "work_of_separation_J_per_m2": 0.6, "shortest_distance_across_A": 2.13, "interface_dipole_eV": 2.34, "alignment": "straddling (type I), with the lower conduction edge in PtO₂ and the higher valence edge in PtO₂"}, "standard_errors": {}, "definitions": {"valence_offset_eV": "The film's valence edge less the substrate's.", "conduction_offset_eV": "The film's conduction edge less the substrate's.", "work_of_separation_J_per_m2": "The energy to part the interface into two relaxed slabs, with the film still strained.", "shortest_distance_across_A": "The shortest distance between an atom of the substrate and one of the film.", "interface_dipole_eV": "How far joining raises the film's levels against the substrate's, from where a common vacuum level puts them."}, "search": ["the learned potential PET-MAD, with D3's dispersion, relaxed 32 placings, and has a work of separation of 0.54 J/m² for this one", "Cs₂GeF₆ ends, before relaxing and in one cell of its face, in F₂, Cs₂GeF₂ at 1.3 Å, F₂ at 2.6 Å", "PtO₂ ends, before relaxing and in one cell of its face, in O, Pt at 1.1 Å, O₂ at 2.2 Å (the cut goes through a plane of O₂, and leaves it partly filled, with O)"], "other_endings": [], "bonding": "shortest distance across 2.13 Å (Pt–F, the film's atom first); contacts within 1.17 times their covalent radii and 0.7 Å of both atoms' shortest: Pt–F 3.6 per nm² at 2.13–2.14 Å, O–Cs 5.4 per nm² at 2.80–3.34 Å", "structure": {"cell_A": [[6.248, 0.0, 0.0], [0.0, 8.836, 0.0], [0.0, 0.0, 56.0]], "symbols": "F F Cs Cs Ge F F F F F F Cs Cs Ge F F F F F F Cs Cs Ge F F F F F F Cs Cs Ge F F F F F F Cs Cs Ge F F F F F F Cs Cs Ge F F F F O Pt O O Pt O O Pt O O Pt O O Pt O O Pt O O Pt O O Pt O O Pt O O Pt O O Pt O O Pt O O Pt O O Pt O O Pt O O Pt O O Pt O O Pt O O Pt O O Pt O O Pt O O Pt O O Pt O O Pt O O Pt O O Pt O O Pt O O Pt O O Pt O O Pt O O Pt O O Pt O O Pt O O Pt O O Pt O O Pt O O Pt O O Pt O O Pt O O Pt O", "substrate_atoms": 54, "positions_from_the_learned_potential_A": [[1.8, 4.42, 6.95], [4.44, 4.42, 6.95], [0.0, 6.55, 8.18], [0.0, 2.29, 8.17], [3.12, 4.42, 8.15], [3.12, 2.61, 8.2], [3.12, 6.23, 8.2], [4.4, 4.42, 9.47], [1.85, 4.42, 9.47], [4.98, 0.0, 10.01], [1.27, 0.0, 10.01], [3.12, 2.22, 11.3], [3.13, 6.62, 11.3], [0.0, 0.0, 11.3], [6.25, 7.03, 11.29], [6.25, 1.81, 11.29], [1.28, 0.0, 12.58], [4.97, 0.0, 12.58], [1.84, 4.42, 13.14], [4.41, 4.42, 13.14], [0.0, 6.63, 14.42], [0.0, 2.21, 14.42], [3.12, 4.42, 14.42], [3.12, 2.61, 14.42], [3.12, 6.23, 14.42], [4.41, 4.42, 15.7], [1.84, 4.42, 15.7], [4.97, 0.0, 16.26], [1.28, 0.0, 16.26], [3.12, 2.21, 17.54], [3.12, 6.63, 17.54], [0.0, 0.0, 17.54], [0.0, 7.02, 17.54], [0.0, 1.81, 17.54], [1.28, 0.0, 18.82], [4.97, 0.0, 18.82], [1.84, 4.42, 19.38], [4.41, 4.42, 19.38], [0.0, 6.67, 20.73], [0.0, 2.19, 20.7], [3.12, 4.41, 20.65], [3.12, 2.61, 20.66], [3.12, 6.22, 20.68], [4.4, 4.41, 21.94], [1.84, 4.41, 21.93], [4.93, 0.04, 22.73], [1.29, 0.05, 22.74], [3.11, 2.27, 23.86], [3.12, 6.46, 23.86], [6.22, 0.08, 23.98], [6.23, 7.15, 24.0], [6.22, 1.85, 23.94], [1.32, 0.21, 25.31], [4.87, 0.2, 25.3], [1.51, 1.41, 49.05], [3.07, 1.81, 47.93], [1.51, 2.33, 46.8], [3.08, 0.09, 46.88], [1.51, 3.95, 45.68], [3.08, 3.36, 44.57], [1.51, 1.13, 44.48], [3.08, 1.76, 43.39], [1.51, 2.4, 42.31], [3.08, 0.19, 42.16], [1.52, 3.96, 41.08], [3.08, 3.32, 40.0], [1.51, 1.11, 39.85], [3.08, 1.76, 38.77], [1.51, 2.4, 37.69], [3.08, 0.19, 37.54], [1.52, 3.96, 36.46], [3.08, 3.32, 35.38], [1.51, 1.11, 35.23], [3.08, 1.76, 34.15], [1.51, 2.4, 33.07], [3.08, 0.19, 32.92], [1.52, 3.94, 31.84], [3.08, 3.25, 30.78], [1.52, 1.09, 30.51], [3.08, 1.76, 29.4], [1.52, 2.48, 28.33], [3.08, 0.49, 27.82], [1.5, 4.24, 27.3], [3.08, 4.02, 26.12], [1.51, 5.83, 49.05], [3.07, 6.22, 47.93], [1.51, 6.75, 46.8], [3.08, 4.51, 46.88], [1.51, 8.37, 45.68], [3.08, 7.77, 44.57], [1.51, 5.54, 44.48], [3.08, 6.17, 43.39], [1.51, 6.82, 42.31], [3.08, 4.61, 42.16], [1.52, 8.38, 41.08], [3.08, 7.74, 40.0], [1.51, 5.53, 39.85], [3.08, 6.17, 38.77], [1.51, 6.82, 37.69], [3.08, 4.61, 37.54], [1.52, 8.38, 36.46], [3.08, 7.74, 35.38], [1.51, 5.53, 35.23], [3.08, 6.17, 34.15], [1.51, 6.82, 33.07], [3.08, 4.61, 32.92], [1.51, 8.42, 31.85], [3.08, 7.79, 30.82], [1.51, 5.51, 30.66], [3.08, 6.22, 29.65], [1.53, 7.21, 28.89], [3.07, 4.67, 28.46], [1.5, 8.16, 27.24], [3.08, 7.11, 26.6], [4.64, 1.41, 49.05], [6.2, 1.81, 47.93], [4.63, 2.33, 46.8], [6.2, 0.09, 46.88], [4.64, 3.95, 45.68], [6.2, 3.36, 44.57], [4.64, 1.13, 44.48], [6.2, 1.76, 43.39], [4.64, 2.4, 42.31], [6.2, 0.19, 42.16], [4.64, 3.96, 41.08], [6.2, 3.32, 40.0], [4.64, 1.11, 39.85], [6.2, 1.76, 38.77], [4.64, 2.4, 37.69], [6.2, 0.19, 37.54], [4.64, 3.96, 36.46], [6.2, 3.32, 35.38], [4.64, 1.11, 35.23], [6.2, 1.76, 34.15], [4.64, 2.4, 33.07], [6.2, 0.19, 32.92], [4.64, 3.94, 31.84], [6.2, 3.24, 30.79], [4.64, 1.09, 30.51], [6.2, 1.76, 29.42], [4.64, 2.48, 28.34], [6.2, 0.47, 27.86], [4.64, 4.24, 27.3], [6.2, 4.01, 26.13], [4.64, 5.83, 49.05], [6.2, 6.22, 47.93], [4.63, 6.75, 46.8], [6.2, 4.51, 46.88], [4.64, 8.37, 45.68], [6.2, 7.77, 44.57], [4.64, 5.54, 44.48], [6.2, 6.17, 43.39], [4.64, 6.82, 42.31], [6.2, 4.61, 42.16], [4.64, 8.38, 41.08], [6.2, 7.74, 40.0], [4.64, 5.53, 39.85], [6.2, 6.17, 38.77], [4.64, 6.82, 37.69], [6.2, 4.61, 37.54], [4.64, 8.38, 36.46], [6.2, 7.74, 35.38], [4.64, 5.53, 35.23], [6.2, 6.17, 34.15], [4.64, 6.82, 33.07], [6.2, 4.61, 32.92], [4.64, 8.42, 31.85], [6.2, 7.8, 30.81], [4.64, 5.5, 30.66], [6.2, 6.22, 29.65], [4.63, 7.21, 28.89], [6.2, 4.64, 28.48], [4.66, 8.16, 27.24], [6.2, 7.05, 26.68]], "relaxed_positions_A": [[1.8, 4.42, 6.95], [4.44, 4.42, 6.95], [0.0, 6.55, 8.18], [0.0, 2.29, 8.17], [3.12, 4.42, 8.15], [3.12, 2.61, 8.2], [3.12, 6.23, 8.2], [4.4, 4.42, 9.47], [1.85, 4.42, 9.47], [4.98, 0.0, 10.01], [1.27, 0.0, 10.01], [3.12, 2.22, 11.3], [3.13, 6.62, 11.3], [0.0, 0.0, 11.3], [6.25, 7.03, 11.29], [6.25, 1.81, 11.29], [1.28, 0.0, 12.58], [4.97, 0.0, 12.58], [1.84, 4.42, 13.14], [4.41, 4.42, 13.14], [0.0, 6.63, 14.42], [0.0, 2.21, 14.42], [3.12, 4.42, 14.42], [3.12, 2.61, 14.42], [3.12, 6.23, 14.42], [4.41, 4.42, 15.7], [1.84, 4.42, 15.7], [4.97, 0.0, 16.26], [1.28, 0.0, 16.26], [3.12, 2.21, 17.54], [3.12, 6.63, 17.54], [0.0, 0.0, 17.54], [0.0, 7.02, 17.54], [0.0, 1.81, 17.54], [1.28, 0.0, 18.82], [4.97, 0.0, 18.82], [1.84, 4.42, 19.38], [4.41, 4.42, 19.38], [-0.0, 6.67, 20.75], [-0.0, 2.19, 20.72], [3.12, 4.41, 20.65], [3.12, 2.61, 20.65], [3.12, 6.22, 20.67], [4.4, 4.4, 21.93], [1.84, 4.41, 21.93], [4.93, 0.03, 22.73], [1.29, 0.04, 22.74], [3.11, 2.26, 23.85], [3.11, 6.46, 23.86], [6.23, 0.08, 23.98], [6.23, 7.15, 24.0], [6.22, 1.84, 23.9], [1.31, 0.21, 25.3], [4.88, 0.2, 25.29], [1.51, 1.42, 49.04], [3.07, 1.81, 47.92], [1.51, 2.34, 46.78], [3.08, 0.1, 46.86], [1.52, 3.96, 45.67], [3.08, 3.36, 44.55], [1.52, 1.13, 44.47], [3.08, 1.76, 43.38], [1.52, 2.41, 42.3], [3.08, 0.2, 42.15], [1.52, 3.97, 41.07], [3.08, 3.33, 39.98], [1.52, 1.12, 39.84], [3.08, 1.76, 38.76], [1.52, 2.41, 37.67], [3.08, 0.2, 37.53], [1.52, 3.97, 36.44], [3.08, 3.33, 35.36], [1.52, 1.12, 35.22], [3.08, 1.76, 34.13], [1.52, 2.41, 33.05], [3.08, 0.2, 32.9], [1.52, 3.95, 31.83], [3.08, 3.26, 30.78], [1.52, 1.12, 30.5], [3.08, 1.76, 29.39], [1.52, 2.47, 28.32], [3.08, 0.51, 27.76], [1.5, 4.21, 27.29], [3.07, 3.99, 26.1], [1.51, 5.84, 49.04], [3.07, 6.23, 47.92], [1.51, 6.76, 46.78], [3.08, 4.52, 46.86], [1.52, 8.38, 45.67], [3.08, 7.78, 44.55], [1.52, 5.55, 44.47], [3.08, 6.18, 43.38], [1.52, 6.83, 42.3], [3.08, 4.62, 42.15], [1.52, 8.39, 41.07], [3.08, 7.75, 39.98], [1.52, 5.54, 39.84], [3.08, 6.18, 38.76], [1.52, 6.83, 37.67], [3.08, 4.62, 37.53], [1.52, 8.39, 36.44], [3.08, 7.75, 35.36], [1.52, 5.54, 35.22], [3.08, 6.18, 34.13], [1.52, 6.83, 33.05], [3.08, 4.62, 32.9], [1.52, 8.44, 31.83], [3.08, 7.83, 30.78], [1.51, 5.52, 30.64], [3.08, 6.22, 29.63], [1.53, 7.24, 28.9], [3.07, 4.65, 28.45], [1.51, 8.15, 27.23], [3.08, 7.09, 26.59], [4.64, 1.42, 49.04], [6.2, 1.81, 47.92], [4.64, 2.34, 46.78], [6.2, 0.1, 46.86], [4.64, 3.96, 45.67], [6.2, 3.36, 44.55], [4.64, 1.13, 44.47], [6.2, 1.76, 43.38], [4.64, 2.41, 42.3], [6.2, 0.2, 42.15], [4.64, 3.97, 41.07], [6.21, 3.33, 39.98], [4.64, 1.12, 39.84], [6.2, 1.76, 38.76], [4.64, 2.41, 37.67], [6.2, 0.2, 37.53], [4.64, 3.97, 36.44], [6.21, 3.33, 35.36], [4.64, 1.12, 35.22], [6.2, 1.76, 34.13], [4.64, 2.41, 33.05], [6.2, 0.2, 32.9], [4.64, 3.95, 31.83], [6.2, 3.25, 30.78], [4.64, 1.12, 30.5], [6.21, 1.77, 29.4], [4.64, 2.47, 28.32], [6.21, 0.48, 27.82], [4.64, 4.21, 27.29], [6.2, 3.94, 26.12], [4.64, 5.84, 49.04], [6.2, 6.23, 47.92], [4.64, 6.76, 46.78], [6.2, 4.52, 46.86], [4.64, 8.38, 45.67], [6.2, 7.78, 44.55], [4.64, 5.55, 44.47], [6.2, 6.18, 43.38], [4.64, 6.83, 42.3], [6.2, 4.62, 42.15], [4.64, 8.39, 41.07], [6.21, 7.75, 39.98], [4.64, 5.54, 39.84], [6.2, 6.18, 38.76], [4.64, 6.83, 37.67], [6.2, 4.62, 37.53], [4.64, 8.39, 36.44], [6.21, 7.75, 35.36], [4.64, 5.54, 35.22], [6.2, 6.18, 34.13], [4.64, 6.83, 33.05], [6.2, 4.62, 32.9], [4.64, 8.44, 31.83], [6.2, 7.83, 30.77], [4.64, 5.52, 30.64], [6.2, 6.22, 29.63], [4.63, 7.24, 28.9], [6.2, 4.62, 28.48], [4.66, 8.15, 27.23], [6.21, 7.04, 26.68]], "largest_force_eV_per_A": 0.039}, "notes_on_the_results": {"warnings": ["Alone, the slab of PtO₂ has states deep in its gap, as a face that isn't fully reconstructed does. Its bare levels, the dipole and the work may therefore be far from a real surface's, and so may the line-up where the crystals hardly bond."]}, "run_times": ["structure search with the learned potential PET-MAD and D3 (174 atoms): 646 s on 16 vCPUs (AMD EPYC).", "r²SCAN+rVV10 potentials and edges of a bulk crystal in our DFT code, 2 runs (6 to 9 atoms): 5 s each on 16 vCPUs (AMD EPYC).", "HSE06 band edges of a bulk crystal in our DFT code, 2 runs (6 to 9 atoms): 6 to 7 s each on 16 vCPUs (AMD EPYC).", "r²SCAN+rVV10 relaxation of a slab in our DFT code, 3 runs (54 to 174 atoms): 34 to 543 s each on 16 vCPUs (AMD EPYC).", "r²SCAN+rVV10 single point of a slab in our DFT code, 3 runs (54 to 174 atoms): 46 to 295 s each on 16 vCPUs (AMD EPYC)."]}